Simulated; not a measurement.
{"material": "Fd-3m Si(111) on Cmcm InVO₄(010)", "family": "junctions of semiconductors and insulators", "design": {"substrate": "InVO4", "film": "Si", "fit": 1}, "method": "One abrupt interface between two stoichiometric slabs in vacuum, at 0 K, with the film strained to the substrate. Indices are on the axes of each space group's standard setting. Each crystal was relaxed beforehand in r²SCAN+rVV10 in VASP. The learned potential PET-MAD ranked its faces and endings, and with D3 chose the arrangement, and but for magnetic metals and some other magnets set the film's thinning and inner displacements and each slab's far face, which DFT holds as they are. r²SCAN+rVV10 in our DFT code (PAW, 480 eV, dipole correction) relaxed up to 6 Å on each side of the interface, and the same atoms of each slab alone, for up to three pairs of endings. The values are those of the pair with the highest work of separation less the cost of its two cuts, which is the potential's less what the bare slabs gain in DFT. A bare slab of diamond, Si, Ge or SiC is then run again, as a single point, from parallel and opposed spins on its atoms that lack a fourth neighbour. If that lowers it by over 0.02 J/m², the joined cell is run from the same start. A cell that spin lowers by over 0.005 J/m², and leaves with a force of over 0.3 eV/Å, is relaxed again with it, and each cell's lowest state counts. That is done for the first pair of endings, and for any other that trails it by less than the first's bare slabs gain plus 0.15 J/m², and their ranking then counts each joined cell's gain too. Band edges are those of the unstrained bulk crystals in HSE06, plus any spin–orbit shift, lined up by the atoms' potentials in each slab's middle, and followed to the interface along any field there. The spin–orbit shifts of InVO₄ are from r²SCAN in VASP.", "check_against_measurements": {"summary": "The valence offsets were compared with published measurements on 103 pairs, whatever face was measured, and the conduction offsets on 40, many of them derived from measured gaps. They were 0.91 and 0.93 eV off (root mean square). Half of the valence offsets were within 0.38 eV, but 19 missed by over 1 eV, and the worst by 3.9 eV. Sorted afterwards, those with a face that is said to be made neutral by a partly filled plane, or with a warning of a field, did no better than predicting no change, and those with a gap of over 6 eV were about 1.2 eV off. The work and the dipole are unchecked. About a fifth of the library was added after this comparison: most of its magnets, ordered alloys and semimetals, every crystal of over 24 atoms, and those with Pr, Nd or a noble gas.", "properties": {"valence offset": {"bar": "missed, with a mean error in a change of 0.92 eV, against a bar of 0.35 and 1.76 for predicting no change", "least_change_taken_as_resolved": "0.95 eV"}, "conduction offset": {"bar": "missed, with a mean error in a change of 0.70 eV, against a bar of 0.35 and 1.42 for predicting no change", "least_change_taken_as_resolved": "0.95 eV"}}}, "known_limit": "Our DFT code often warns that a k-mesh, which is shifted off Γ, lacks the crystal's symmetry. For 107 bulk crystals with that warning, the HSE06 gaps were within 0.1 eV of VASP's. Its effect on the slabs is untested.", "warnings": ["Nothing tests how far the two crystals would react in time, or whether this interface could be grown. Other faces, endings or oxygen contents can give very different values."], "caution": "Some of these results are doubtful; see the notes after them.", "substrate": {"formula": "InVO4", "space_group": "Cmcm", "lattice_lengths_A": [5.751, 8.446, 6.621], "face": "(010)", "cells_in_the_ending": 1, "outer_planes_before_relaxing": "O₂, V at 0.9 Å, In₂O₂ at 2.0 Å, O₂ at 2.3 Å", "on_the_relaxed_bare_face": "each element's outermost atom lies at a depth of 0.0 Å for O, 1.1 Å for V and 2.2 Å for In", "hse06_gap_eV": 4.65, "r2scan_rvv10_gap_without_spin_orbit_coupling_eV": 3.53, "spin_orbit_coupling_included": true, "bare_ionisation_energy_eV": 10.2, "bare_electron_affinity_eV": 5.56}, "film": {"formula": "Si", "space_group": "Fd-3m", "lattice_lengths_A": [5.431, 5.431, 5.431], "face": "(111)", "cells_in_the_ending": 1, "outer_planes_before_relaxing": "Si, Si at 0.8 Å", "note": "The lattice lengths are the unstrained crystal's, and the bare levels the strained film's.", "hse06_gap_eV": 1.12, "r2scan_rvv10_gap_without_spin_orbit_coupling_eV": 0.72, "spin_orbit_coupling_included": false, "bare_ionisation_energy_eV": 5.16, "bare_electron_affinity_eV": 4.04}, "fit": "6 cells of Si(111) on 2 of InVO₄(010), with [1-21] along [001], in 76.2 Å² and 222 atoms; the film is strained by −0.2% and −0.5% in the plane and +0.2% along its normal", "values": {"valence_offset_eV": 2.52, "conduction_offset_eV": -1.01, "work_of_separation_J_per_m2": 2.24, "shortest_distance_across_A": 1.69, "interface_dipole_eV": -2.52, "alignment": "straddling (type I), with the lower conduction edge in Si and the higher valence edge in Si"}, "standard_errors": {}, "definitions": {"valence_offset_eV": "The film's valence edge less the substrate's.", "conduction_offset_eV": "The film's conduction edge less the substrate's.", "work_of_separation_J_per_m2": "The energy to part the interface into two relaxed slabs, with the film still strained.", "shortest_distance_across_A": "The shortest distance between an atom of the substrate and one of the film.", "interface_dipole_eV": "How far joining raises the film's levels against the substrate's, from where a common vacuum level puts them."}, "search": ["the learned potential PET-MAD, with D3's dispersion, relaxed 32 placings, and has a work of separation of 2.20 J/m² for this one", "InVO₄ ends, before relaxing and in one cell of its face, in O₂, V at 0.9 Å, In₂O₂ at 2.0 Å, O₂ at 2.3 Å", "Si ends, before relaxing and in one cell of its face, in Si, Si at 0.8 Å", "the far face of Si, away from the interface, is capped with hydrogen, which the count of atoms includes"], "other_endings": [], "bonding": "shortest distance across 1.69 Å (Si–O, the film's atom first); contacts within 1.17 times their covalent radii and 0.7 Å of both atoms' shortest: Si–O 5.3 per nm² at 1.69 Å, Si–In 2.6 per nm² at 2.79–2.90 Å", "structure": {"cell_A": [[0.0, 6.621, 0.0], [-11.502, 0.0, 0.0], [0.0, 0.0, 60.48]], "symbols": "O O V O O In In O O V O O O O V O O In In O O V O O O O V O O In In O O V O O O O V O O In In O O V O O O O V O O In In O O V O O O O V O O In In O O V O O O O V O O In In O O V O O O O V O O In In O O V O O O O V O O In In O O V O O O O V O O In In O O V O O Si Si Si Si Si Si Si Si Si Si Si Si Si Si Si Si H Si Si Si Si Si Si Si Si Si Si Si Si Si Si Si Si H Si Si Si Si Si Si Si Si Si Si Si Si Si Si Si Si H Si Si Si Si Si Si Si Si Si Si Si Si Si Si Si Si H Si Si Si Si Si Si Si Si Si Si Si Si Si Si Si Si H Si Si Si Si Si Si Si Si Si Si Si Si Si Si Si Si H", "substrate_atoms": 120, "positions_from_the_learned_potential_A": [[-2.87, 3.61, 6.93], [-2.87, 6.29, 6.91], [-2.88, 4.96, 7.82], [-1.33, 4.97, 8.86], [-4.44, 4.97, 8.84], [-5.76, 3.35, 9.15], [-5.76, 6.58, 9.15], [-4.41, 1.65, 9.2], [-1.35, 1.66, 9.2], [-2.88, 1.66, 10.15], [-2.88, 2.99, 11.14], [-2.88, 0.32, 11.14], [-5.75, 3.58, 11.25], [-5.75, 6.35, 11.25], [-5.75, 4.97, 12.16], [-4.28, 4.97, 13.11], [-1.48, 4.97, 13.11], [-2.88, 3.31, 13.29], [-2.88, 0.0, 13.29], [-1.48, 1.66, 13.48], [-4.28, 1.66, 13.48], [-5.75, 1.66, 14.46], [-5.75, 3.03, 15.4], [-5.75, 0.28, 15.4], [-2.88, 3.59, 15.41], [-2.88, 6.34, 15.41], [-2.88, 4.97, 16.35], [-1.4, 4.97, 17.33], [-4.35, 4.97, 17.33], [-5.75, 3.31, 17.52], [-5.75, 0.0, 17.52], [-4.35, 1.66, 17.7], [-1.4, 1.66, 17.7], [-2.88, 1.66, 18.68], [-2.88, 3.03, 19.63], [-2.88, 0.28, 19.63], [-5.75, 3.59, 19.63], [-5.75, 6.34, 19.63], [-5.75, 4.97, 20.58], [-4.28, 4.97, 21.56], [-1.48, 4.97, 21.56], [-2.88, 3.31, 21.74], [-2.88, 0.0, 21.74], [-1.48, 1.66, 21.92], [-4.28, 1.66, 21.92], [-5.75, 1.69, 22.88], [-5.75, 2.93, 23.97], [-5.75, 0.18, 23.64], [-2.89, 3.62, 23.91], [-2.87, 6.32, 23.9], [-2.88, 4.97, 24.86], [-1.38, 4.89, 25.85], [-4.36, 5.05, 25.88], [-5.75, 3.42, 26.36], [-5.75, 0.05, 25.65], [-4.37, 1.72, 25.98], [-1.35, 1.61, 26.02], [-2.87, 1.7, 26.85], [-2.57, 3.11, 27.85], [-3.16, 0.34, 27.89], [-8.62, 3.61, 6.93], [-8.62, 6.29, 6.91], [-8.63, 4.96, 7.82], [-7.08, 4.97, 8.86], [-10.19, 4.97, 8.84], [-0.01, 3.35, 9.15], [-0.01, 6.58, 9.15], [-10.16, 1.65, 9.2], [-7.11, 1.66, 9.2], [-8.63, 1.66, 10.15], [-8.63, 2.99, 11.14], [-8.63, 0.32, 11.14], [-11.5, 3.58, 11.25], [-11.5, 6.35, 11.25], [-11.5, 4.97, 12.16], [-10.03, 4.97, 13.11], [-7.23, 4.97, 13.11], [-8.63, 3.31, 13.29], [-8.63, 0.0, 13.29], [-7.23, 1.66, 13.48], [-10.03, 1.66, 13.48], [0.0, 1.66, 14.46], [0.0, 3.03, 15.4], [0.0, 0.28, 15.4], [-8.63, 3.59, 15.41], [-8.63, 6.34, 15.41], [-8.63, 4.97, 16.35], [-7.15, 4.97, 17.33], [-10.1, 4.97, 17.33], [0.0, 3.31, 17.52], [0.0, 0.0, 17.52], [-10.1, 1.66, 17.7], [-7.15, 1.66, 17.7], [-8.63, 1.66, 18.68], [-8.63, 3.03, 19.63], [-8.63, 0.28, 19.63], [0.0, 3.59, 19.63], [0.0, 6.34, 19.63], [0.0, 4.97, 20.58], [-10.03, 4.97, 21.56], [-7.23, 4.97, 21.56], [-8.63, 3.31, 21.74], [-8.63, 0.0, 21.74], [-7.23, 1.66, 21.92], [-10.03, 1.66, 21.92], [-11.5, 1.62, 22.88], [-11.5, 3.14, 23.62], [-11.5, 0.39, 23.99], [-8.6, 3.62, 23.9], [-8.63, 6.32, 23.9], [-8.62, 4.97, 24.86], [-7.13, 5.05, 25.88], [-10.11, 4.89, 25.85], [-11.5, 3.27, 25.63], [-11.5, 6.5, 26.35], [-10.14, 1.61, 26.01], [-7.12, 1.72, 25.99], [-8.62, 1.7, 26.85], [-8.93, 3.11, 27.85], [-8.33, 0.34, 27.89], [-3.81, 4.39, 52.08], [-5.73, 5.49, 51.32], [-5.73, 5.49, 48.97], [-3.81, 6.59, 48.18], [-3.82, 6.59, 45.84], [-3.82, 4.38, 45.05], [-3.82, 4.38, 42.69], [-5.74, 5.48, 41.9], [-5.74, 5.49, 39.55], [-3.82, 6.59, 38.76], [-3.82, 6.59, 36.41], [-3.82, 4.38, 35.62], [-3.84, 4.42, 33.26], [-5.74, 5.5, 32.36], [-5.74, 5.49, 29.92], [-3.72, 0.04, 29.46], [-3.81, 4.39, 53.57], [-7.65, 4.39, 52.08], [-9.57, 5.49, 51.32], [-9.57, 5.49, 48.97], [-7.65, 6.59, 48.18], [-7.66, 6.59, 45.84], [-7.66, 4.38, 45.05], [-7.66, 4.38, 42.69], [-9.57, 5.48, 41.9], [-9.57, 5.49, 39.55], [-7.66, 6.59, 38.76], [-7.66, 6.59, 36.41], [-7.66, 4.38, 35.62], [-7.65, 4.42, 33.26], [-9.6, 5.48, 32.5], [-9.65, 5.49, 30.15], [-7.77, 0.04, 29.46], [-7.65, 4.39, 53.57], [-5.73, 1.08, 52.08], [-7.65, 2.18, 51.32], [-7.65, 2.18, 48.97], [-5.73, 3.28, 48.18], [-5.74, 3.28, 45.84], [-5.74, 1.07, 45.05], [-5.74, 1.07, 42.69], [-7.66, 2.17, 41.9], [-7.66, 2.18, 39.55], [-5.74, 3.28, 38.76], [-5.74, 3.28, 36.41], [-5.74, 1.07, 35.62], [-5.74, 1.04, 33.3], [-7.63, 2.19, 32.59], [-7.56, 2.22, 30.29], [-5.74, 3.27, 29.15], [-5.73, 1.08, 53.57], [-11.48, 4.39, 52.08], [-1.9, 5.49, 51.32], [-1.9, 5.49, 48.97], [-11.48, 6.59, 48.18], [-11.49, 6.59, 45.84], [-11.49, 4.38, 45.05], [-11.49, 4.38, 42.69], [-1.91, 5.48, 41.9], [-1.91, 5.49, 39.55], [-11.49, 6.59, 38.76], [-11.49, 6.59, 36.41], [-11.49, 4.38, 35.62], [-11.49, 4.35, 33.27], [-1.88, 5.48, 32.5], [-1.84, 5.49, 30.16], [-11.49, 6.53, 29.11], [-11.48, 4.39, 53.57], [-9.57, 1.08, 52.08], [-11.48, 2.18, 51.32], [-11.48, 2.18, 48.97], [-9.57, 3.28, 48.18], [-9.57, 3.28, 45.84], [-9.57, 1.07, 45.05], [-9.57, 1.07, 42.69], [-11.49, 2.17, 41.9], [-11.49, 2.18, 39.55], [-9.57, 3.28, 38.76], [-9.57, 3.28, 36.41], [-9.57, 1.07, 35.62], [-9.59, 1.08, 33.26], [-11.49, 2.16, 32.38], [-11.49, 2.13, 29.97], [-9.46, 3.26, 29.45], [-9.56, 1.08, 53.57], [-1.9, 1.08, 52.08], [-3.82, 2.18, 51.32], [-3.81, 2.18, 48.97], [-1.9, 3.28, 48.18], [-1.91, 3.28, 45.84], [-1.91, 1.07, 45.05], [-1.91, 1.07, 42.69], [-3.82, 2.17, 41.9], [-3.82, 2.18, 39.55], [-1.91, 3.28, 38.76], [-1.91, 3.28, 36.41], [-1.91, 1.07, 35.62], [-1.9, 1.08, 33.26], [-3.86, 2.19, 32.59], [-3.93, 2.23, 30.29], [-2.03, 3.27, 29.45], [-1.89, 1.08, 53.57]], "relaxed_positions_A": [[-2.87, 3.61, 6.93], [-2.87, 6.29, 6.91], [-2.88, 4.96, 7.82], [-1.33, 4.97, 8.86], [-4.44, 4.97, 8.84], [-5.76, 3.35, 9.15], [-5.76, 6.58, 9.15], [-4.41, 1.65, 9.2], [-1.35, 1.66, 9.2], [-2.88, 1.66, 10.15], [-2.88, 2.99, 11.14], [-2.88, 0.32, 11.14], [-5.75, 3.58, 11.25], [-5.75, 6.35, 11.25], [-5.75, 4.97, 12.16], [-4.28, 4.97, 13.11], [-1.48, 4.97, 13.11], [-2.88, 3.31, 13.29], [-2.88, 0.0, 13.29], [-1.48, 1.66, 13.48], [-4.28, 1.66, 13.48], [-5.75, 1.66, 14.46], [-5.75, 3.03, 15.4], [-5.75, 0.28, 15.4], [-2.88, 3.59, 15.41], [-2.88, 6.34, 15.41], [-2.88, 4.97, 16.35], [-1.4, 4.97, 17.33], [-4.35, 4.97, 17.33], [-5.75, 3.31, 17.52], [-5.75, 0.0, 17.52], [-4.35, 1.66, 17.7], [-1.4, 1.66, 17.7], [-2.88, 1.66, 18.68], [-2.88, 3.03, 19.63], [-2.88, 0.28, 19.63], [-5.75, 3.59, 19.63], [-5.75, 6.34, 19.63], [-5.75, 4.97, 20.58], [-4.28, 4.97, 21.56], [-1.48, 4.97, 21.56], [-2.88, 3.31, 21.74], [-2.88, 0.0, 21.74], [-1.48, 1.66, 21.92], [-4.28, 1.66, 21.92], [-5.75, 1.72, 22.95], [-5.75, 3.08, 23.89], [-5.75, 0.39, 23.93], [-2.83, 3.69, 23.84], [-2.86, 6.42, 23.87], [-2.87, 5.04, 24.8], [-1.37, 4.99, 25.82], [-4.3, 5.06, 25.79], [-5.75, 3.53, 26.11], [-5.75, 0.18, 26.12], [-4.11, 2.12, 25.88], [-1.32, 1.74, 25.98], [-2.79, 1.94, 26.86], [-2.47, 3.34, 27.84], [-3.26, 0.51, 27.77], [-8.62, 3.61, 6.93], [-8.62, 6.29, 6.91], [-8.63, 4.96, 7.82], [-7.08, 4.97, 8.86], [-10.19, 4.97, 8.84], [-0.01, 3.35, 9.15], [-0.01, 6.58, 9.15], [-10.16, 1.65, 9.2], [-7.11, 1.66, 9.2], [-8.63, 1.66, 10.15], [-8.63, 2.99, 11.14], [-8.63, 0.32, 11.14], [-11.5, 3.58, 11.25], [-11.5, 6.35, 11.25], [-11.5, 4.97, 12.16], [-10.03, 4.97, 13.11], [-7.23, 4.97, 13.11], [-8.63, 3.31, 13.29], [-8.63, 0.0, 13.29], [-7.23, 1.66, 13.48], [-10.03, 1.66, 13.48], [0.0, 1.66, 14.46], [0.0, 3.03, 15.4], [0.0, 0.28, 15.4], [-8.63, 3.59, 15.41], [-8.63, 6.34, 15.41], [-8.63, 4.97, 16.35], [-7.15, 4.97, 17.33], [-10.1, 4.97, 17.33], [0.0, 3.31, 17.52], [0.0, 0.0, 17.52], [-10.1, 1.66, 17.7], [-7.15, 1.66, 17.7], [-8.63, 1.66, 18.68], [-8.63, 3.03, 19.63], [-8.63, 0.28, 19.63], [0.0, 3.59, 19.63], [0.0, 6.34, 19.63], [0.0, 4.97, 20.58], [-10.03, 4.97, 21.56], [-7.23, 4.97, 21.56], [-8.63, 3.31, 21.74], [-8.63, 0.0, 21.74], [-7.23, 1.66, 21.92], [-10.03, 1.66, 21.92], [-11.5, 1.65, 22.87], [-11.5, 3.18, 23.56], [-11.5, 0.43, 23.99], [-8.67, 3.69, 23.84], [-8.64, 6.42, 23.87], [-8.64, 5.04, 24.8], [-7.2, 5.06, 25.79], [-10.13, 4.99, 25.82], [-11.5, 3.41, 25.57], [-11.5, 6.61, 26.25], [-10.18, 1.74, 25.98], [-7.39, 2.12, 25.88], [-8.71, 1.94, 26.86], [-9.03, 3.34, 27.84], [-8.24, 0.51, 27.77], [-3.82, 4.57, 52.04], [-5.74, 5.67, 51.28], [-5.74, 5.67, 48.93], [-3.82, 6.77, 48.15], [-3.83, 6.77, 45.8], [-3.83, 4.56, 45.01], [-3.83, 4.56, 42.66], [-5.75, 5.66, 41.87], [-5.75, 5.66, 39.52], [-3.83, 6.77, 38.73], [-3.83, 6.77, 36.37], [-3.83, 4.56, 35.58], [-3.85, 4.59, 33.22], [-5.75, 5.66, 32.3], [-5.75, 5.67, 29.85], [-3.75, 0.24, 29.36], [-3.82, 4.57, 53.54], [-7.66, 4.57, 52.04], [-9.58, 5.67, 51.28], [-9.57, 5.67, 48.93], [-7.66, 6.77, 48.15], [-7.67, 6.77, 45.8], [-7.67, 4.56, 45.01], [-7.67, 4.56, 42.66], [-9.58, 5.66, 41.87], [-9.58, 5.66, 39.52], [-7.67, 6.77, 38.73], [-7.67, 6.77, 36.37], [-7.67, 4.56, 35.58], [-7.65, 4.59, 33.22], [-9.6, 5.66, 32.45], [-9.64, 5.7, 30.1], [-7.75, 0.24, 29.36], [-7.65, 4.57, 53.54], [-5.74, 1.26, 52.04], [-7.66, 2.36, 51.28], [-7.66, 2.36, 48.93], [-5.74, 3.46, 48.15], [-5.75, 3.46, 45.8], [-5.75, 1.25, 45.01], [-5.75, 1.25, 42.66], [-7.67, 2.35, 41.87], [-7.67, 2.35, 39.52], [-5.75, 3.45, 38.73], [-5.75, 3.46, 36.37], [-5.75, 1.25, 35.58], [-5.75, 1.2, 33.26], [-7.63, 2.36, 32.53], [-7.53, 2.41, 30.22], [-5.75, 3.46, 29.01], [-5.74, 1.26, 53.54], [-11.49, 4.57, 52.04], [-1.91, 5.67, 51.28], [-1.91, 5.67, 48.93], [-11.49, 6.77, 48.15], [-11.5, 6.77, 45.8], [-11.5, 4.56, 45.01], [-11.5, 4.56, 42.66], [-1.92, 5.66, 41.87], [-1.92, 5.66, 39.52], [-11.5, 6.77, 38.73], [-11.5, 6.77, 36.37], [-11.5, 4.56, 35.58], [-11.5, 4.53, 33.23], [-1.9, 5.66, 32.45], [-1.86, 5.7, 30.1], [-11.5, 6.72, 29.04], [-11.49, 4.57, 53.54], [-9.57, 1.26, 52.04], [-11.49, 2.36, 51.28], [-11.49, 2.36, 48.93], [-9.57, 3.46, 48.15], [-9.58, 3.46, 45.8], [-9.58, 1.25, 45.01], [-9.58, 1.25, 42.66], [-11.5, 2.35, 41.87], [-11.5, 2.35, 39.52], [-9.58, 3.45, 38.73], [-9.58, 3.46, 36.37], [-9.58, 1.25, 35.58], [-9.59, 1.26, 33.22], [-11.5, 2.34, 32.36], [-11.5, 2.31, 29.96], [-9.47, 3.46, 29.47], [-9.57, 1.26, 53.54], [-1.91, 1.26, 52.04], [-3.82, 2.36, 51.28], [-3.82, 2.36, 48.93], [-1.91, 3.46, 48.15], [-1.92, 3.46, 45.8], [-1.92, 1.25, 45.01], [-1.92, 1.25, 42.66], [-3.83, 2.35, 41.87], [-3.83, 2.35, 39.52], [-1.92, 3.45, 38.73], [-1.92, 3.46, 36.37], [-1.92, 1.25, 35.58], [-1.91, 1.26, 33.22], [-3.87, 2.36, 32.53], [-3.97, 2.41, 30.22], [-2.03, 3.46, 29.47], [-1.9, 1.26, 53.54]], "largest_force_eV_per_A": 0.079}, "spins_of_the_dangling_bonds": ["from a start with opposed spins, and in our DFT code's spheres, the 6 atoms with dangling bonds on Si's joining face keep 0.22 µB, of both signs, when it's bare, and next to none in the joined cell", "spin on the dangling bonds of its joining face lowers Si's bare slab by 0.22 J/m², once it's relaxed again", "starting the dangling bonds with spin lowers the joined cell by next to nothing"], "notes_on_the_results": {"warnings": ["Alone, the slab of Si isn't fully reconstructed, and only its spins keep states out of the depths of its gap. Its bare levels, the dipole and the work may therefore be far from a real surface's, and so may the line-up where the crystals hardly bond.", "Alone, the slab of InVO₄ has states deep in its gap, as a face that isn't fully reconstructed does. Its bare levels, the dipole and the work may therefore be far from a real surface's, and so may the line-up where the crystals hardly bond.", "Alone, the slab of InVO₄ has rearranged, moving an atom of O by 1.2 Å. Its bare levels are that slab's, and the work is measured against it.", "The dangling bonds' spins were started only in the collinear ways that the method names, on structures that were found without them. r²SCAN often favours magnetism too much, and the real face may have none."]}, "run_times": ["structure search with the learned potential PET-MAD and D3 (222 atoms): 373 s on 16 vCPUs (Intel Xeon).", "r²SCAN+rVV10 potentials and edges of a bulk crystal in our DFT code, 2 runs (2 to 12 atoms): 5 to 9 s each on 16 vCPUs (AMD EPYC, Intel Xeon).", "HSE06 band edges of a bulk crystal in our DFT code, 2 runs (2 to 12 atoms): 6 to 11 s each on 16 vCPUs (Intel Xeon).", "r²SCAN+rVV10 relaxation of a slab in our DFT code, 3 runs (102 to 222 atoms): 73 to 1,722 s each on 16 vCPUs (AMD EPYC).", "r²SCAN+rVV10 single point of a slab in our DFT code, 3 runs (102 to 222 atoms): 63 to 208 s each on 16 vCPUs (AMD EPYC, Intel Xeon).", "r²SCAN+rVV10 single point of a slab, from further starts of its spins, in our DFT code, 3 runs (102 atoms): 69 to 198 s each on 16 vCPUs (AMD EPYC, Intel Xeon).", "r²SCAN+rVV10 relaxation of a slab, from further starts of its spins, in our DFT code (102 atoms): 650 s on 16 vCPUs (Intel Xeon).", "r²SCAN+rVV10 single point of a slab, from further starts of its spins, in our DFT code (222 atoms): 327 s on 60 vCPUs (AMD EPYC).", "HSE06 band edges of InVO₄, at listed points and over the zone, in our DFT code (12 atoms): 16 s on 16 vCPUs (AMD EPYC).", "HSE06 band edges of Si, at listed points and over the zone, in our DFT code (2 atoms): 7 s on 16 vCPUs (AMD EPYC)."]}